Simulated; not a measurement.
{"formula": "Zn3Ga2Cr12S24", "space_group": "I-4m2", "property": "magnetic ground state among collinear orders", "method": {"name": "r²SCAN", "program": "dft", "known_error": "On insulators without a U in our tests, it told rightly whether a magnet has a net moment or is an antiferromagnet in 124 of 135, missed measured ordered moments by 0.4 μB on average, and gave an order to 9 of 22 that really have none. Its competing phases and elements may have used any of our builds. Put on one zero, their energies agreed within 0.13 meV per atom in nine of ten, but about one magnetic run in fifty ended in another state."}, "notes": ["The moments are spins alone, and a site's is that within a sphere whose radius is about 0.4 of its atom's shortest bond.", "A label such as Cr1 counts that element's sites, in the structure's order."], "caution": "Some of these results are doubtful; see the notes after them.", "values": {"magnetic_order": "ferrimagnetic", "kind_of_order_is_decided_in_this_method": false, "net_moment_μB_per_formula_unit": 12.0, "magnetisation_T": 0.19, "site_moments_μB": {"Cr1": 2.74, "Cr2": 2.71, "Cr3": -2.73, "S1": 0.07, "S2": -0.07, "S3": -0.09, "S5": -0.04}, "list_of_orders": [{"order": "the ground state's order (spins opposed in none of the Cr1–Cr1 pairs at 3.36 Å, none of the Cr3–Cr3 pairs at 3.53 Å, all of the Cr2–Cr3 pairs at 3.58 Å and none of the Cr1–Cr1 pairs at 3.67 Å)", "energy_meV_per_magnetic_atom": -1.1}, {"order": "spins opposed in none of the Cr1–Cr1 pairs at 3.36 Å, none of the Cr3–Cr3 pairs at 3.53 Å, all of the Cr2–Cr3 pairs at 3.58 Å and all of the Cr1–Cr1 pairs at 3.67 Å", "energy_meV_per_magnetic_atom": -1.0}, {"order": "spins opposed in none of the Cr1–Cr1 pairs at 3.36 Å, 1/4 of the Cr3–Cr3 pairs at 3.53 Å, half of the Cr2–Cr3 pairs at 3.58 Å and half of the Cr1–Cr1 pairs at 3.67 Å", "energy_meV_per_magnetic_atom": -0.9}, {"order": "parallel spins", "energy_meV_per_magnetic_atom": 0}, {"order": "spins opposed in all of the Cr1–Cr1 pairs at 3.36 Å, half of the Cr3–Cr3 pairs at 3.53 Å, none of the Cr2–Cr3 pairs at 3.58 Å and none of the Cr1–Cr1 pairs at 3.67 Å", "energy_meV_per_magnetic_atom": 8.3}]}, "structure": {"cell": {"a": 7.064, "c": 29.914}, "sites": [["Zn", "2a", 0, 0, 0], ["Zn", "4f", 0, 0.5, 0.0826], ["Ga", "4e", 0, 0, 0.3305], ["Cr", "8i", 0.2376, 0, 0.7932], ["Cr", "8i", 0.2478, 0, 0.126], ["Cr", "8i", 0.2503, 0, 0.4579], ["S", "8i", 0.2302, 0, 0.5381], ["S", "8i", 0.2302, 0, 0.8728], ["S", "8i", 0.2313, 0, 0.2046], ["S", "8i", 0.2645, 0, 0.3766], ["S", "8i", 0.268, 0, 0.7117], ["S", "8i", 0.2698, 0, 0.0446]], "relaxed_in": "r²SCAN", "starting_structure": "a guess, made by putting other elements into another crystal's structure, and relaxing or resizing it with learned potentials"}, "ground_state": {"method": "r²SCAN", "program": "dft", "energy_above_hull_meV_per_atom": 0}, "notes_on_the_results": {"notes": ["By their coarse meshes of k-points, the list's energies can be several meV off.", "The magnetic order is undecided, since the lowest states are too close to rank with confidence. One of them has opposed spins and no net moment, and the values are for another. Spins are parallel out to 3.50 Å, and opposed in all of the Cr2–Cr3 pairs at 3.55 Å and in none of the Cr2–Cr2 pairs at 3.56 Å.", "This is the lowest state found from 69 collinear starts. The list's distances and energies, per Cr, are from rougher runs with fewer k-points, on the structure relaxed from parallel spins. With the two compared states relaxed and with the full k-points, this state lies 2.5 meV per Cr below parallel spins. The gap depends on the order: in r²SCAN and on the same k-points, another state, with opposed spins and no net moment, has a gap that is 0.44 eV wider. In the rougher runs, an opposed order at −0.9 meV per Cr has a gap in r²SCAN that is 0.87 eV wider than parallel spins'. The list leaves out further states, from −0.6 up.", "Without a U, the gap in r²SCAN of a compound with moments on an open d shell can be several times too narrow."]}}